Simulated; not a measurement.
{"material": "P6₃/mmc Mg(10-10) on Pnma TcP₃(100)", "family": "metals on semiconductors and insulators", "design": {"substrate": "TcP3", "film": "Mg", "fit": 1}, "method": "One abrupt interface between two stoichiometric slabs in vacuum, at 0 K, with the film strained to the substrate. Indices are on the axes of each space group's standard setting. Each crystal was relaxed beforehand in r²SCAN+rVV10 in VASP. The learned potential PET-MAD ranked its faces and endings, and with D3 chose the arrangement, and but for magnetic metals and some other magnets set the film's thinning and inner displacements and each slab's far face, which DFT holds as they are. r²SCAN+rVV10 in our DFT code (PAW, 480 eV, dipole correction) relaxed up to 6 Å on each side of the interface, and the same atoms of each slab alone, for up to three pairs of endings. The values are those of the pair with the highest work of separation less the cost of its two cuts, which is the potential's less what the bare slabs gain in DFT. Band edges are those of the unstrained bulk crystals in HSE06, plus any spin–orbit shift from r²SCAN in VASP, lined up by the atoms' potentials in each slab's middle, and followed to the interface along any field there.", "check_against_measurements": {"summary": "The barriers were compared with published measurements on 249 pairs, whatever face was measured and with a pair's two barriers related by its measured gap, and were 0.45 eV off for electrons and 0.53 for holes (root mean square), with the largest misses on wide gaps. Their differences between two substrates under one metal beat predicting none, though for electrons only narrowly without the gaps of over 5 eV, but those between two metals on one substrate didn't: they were 0.44 eV off against 0.38, though 70% of those measured at 0.2 eV or more had the right sign. The works were compared with those of 62 pairs, mostly from liquid drops on ceramics or glass and then raised by 28% (the median by which the solid metals' calculated surface energies exceed their liquids' measured surface tensions), and were 0.76 J/m² too high on average, most of all on nitrides, SiC and diamond, and their differences were worse than predicting none (1.04 against 0.54 J/m²). The dipole is unchecked. Where two metals' barriers were calculated to differ by 0.65 eV or more, the measured difference was typically a third of that, so a ranking of metals is the calculation's, and may not hold in real contacts. The 25 electron barriers that were calculated at 0.6 eV or less, with 1.5 eV or more for holes, were 0.5 eV too low on average. About a fifth of the library was added after this comparison: most of its magnets, ordered alloys and semimetals, every crystal of over 24 atoms, and those with Pr, Nd or a noble gas. Eleven electron barriers with those metals, seven of them Cr's, were then 0.77 eV off, or 0.43 without Cr on BN, which was 2.2 eV too low. Three more were stopped unfinished.", "properties": {"electron barrier": {"bar": "missed, with an error in a change of substrate of 0.63 eV, against a bar of 0.40 and 1.31 for predicting no change", "least_change_taken_as_resolved": "0.65 eV"}, "hole barrier": {"bar": "missed, with an error in a change of substrate of 0.80 eV, against a bar of 0.40 and 1.71 for predicting no change", "least_change_taken_as_resolved": "0.8 eV"}}, "failed": {"a barrier's change between two metals on one substrate": "an error of 0.44 eV, against a bar of 0.40 and 0.38 for predicting no change", "work of separation": "an error in a change of 1.04 J/m², against a bar of 0.45 and 0.54 for predicting no change"}}, "known_limit": "Against measurements of liquid metals on crystals with a gap, this method's works of separation did worse than predicting no change. They are those of ideal, clean faces, and can be many times the measured ones, above all on diamond, SiC and nitrides.", "warnings": ["Nothing tests how far the two crystals would react in time, or whether this interface could be grown. Other faces, endings or oxygen contents can give very different values."], "substrate": {"formula": "TcP3", "space_group": "Pnma", "lattice_lengths_A": [15.343, 3.106, 5.129], "face": "(100)", "cells_in_the_ending": 1, "outer_planes_before_relaxing": "P, Tc at 0.9 Å, P at 1.4 Å, P at 3.0 Å", "on_the_relaxed_bare_face": "each element's outermost atom lies at a depth of 0.0 Å for P and 1.0 Å for Tc", "hse06_gap_eV": 0.95, "r2scan_rvv10_gap_without_spin_orbit_coupling_eV": 0.52, "spin_orbit_coupling_included": true, "bare_ionisation_energy_eV": 5.55, "bare_electron_affinity_eV": 4.6}, "film": {"formula": "Mg", "space_group": "P6_3/mmc", "lattice_lengths_A": [3.142, 3.142, 5.236], "face": "(10-10)", "cells_in_the_ending": 1, "outer_planes_before_relaxing": "Mg, Mg at 0.9 Å, Mg at 2.7 Å", "note": "The lattice lengths are the unstrained crystal's, and the bare levels the strained film's.", "bare_work_function_eV": 3.68}, "fit": "2 cells of Mg(10-10) on 2 of TcP₃(100), with [1-213] along [011], in 31.9 Å² and 68 atoms; the film is strained by −1.1% and −2.1% in the plane and +1.0% along its normal", "values": {"electron_barrier_eV": 0.32, "hole_barrier_eV": 0.63, "work_of_separation_J_per_m2": 2.12, "shortest_distance_across_A": 2.61, "interface_dipole_eV": -1.24}, "standard_errors": {}, "definitions": {"electron_barrier_eV": "The substrate's conduction edge less the Fermi level.", "hole_barrier_eV": "The Fermi level less the substrate's valence edge.", "work_of_separation_J_per_m2": "The energy to part the interface into two relaxed slabs, with the film still strained.", "shortest_distance_across_A": "The shortest distance between an atom of the substrate and one of the film.", "interface_dipole_eV": "How far joining raises the film's levels against the substrate's, from where a common vacuum level puts them."}, "search": ["the learned potential PET-MAD, with D3's dispersion, relaxed 32 placings, and has a work of separation of 2.62 J/m² for this one", "TcP₃ ends, before relaxing and in one cell of its face, in P, Tc at 0.9 Å, P at 1.4 Å, P at 3.0 Å", "Mg ends, before relaxing and in one cell of its face, in Mg, Mg at 0.9 Å, Mg at 2.7 Å"], "other_endings": [], "bonding": "shortest distance across 2.61 Å (Mg–P, the film's atom first); contacts within 1.17 times their covalent radii and 0.7 Å of both atoms' shortest: Mg–P 25.1 per nm² at 2.61–2.77 Å, Mg–Tc 18.8 per nm² at 2.89–3.18 Å", "structure": {"cell_A": [[3.106, 5.129, 0.0], [-3.106, 5.129, 0.0], [0.0, 0.0, 48.0]], "symbols": "P Tc P P P P Tc P P Tc P P P P Tc P P Tc P P P P Tc P P Tc P P P P Tc P P Tc P P P P Tc P P Tc P P P P Tc P Mg Mg Mg Mg Mg Mg Mg Mg Mg Mg Mg Mg Mg Mg Mg Mg Mg Mg Mg Mg", "substrate_atoms": 48, "positions_from_the_learned_potential_A": [[-0.79, 7.58, 6.71], [-2.34, 6.01, 7.61], [2.32, 4.25, 7.92], [0.77, 1.86, 9.6], [-0.78, 8.5, 9.97], [-2.33, 6.05, 11.6], [2.33, 4.36, 12.09], [0.78, 2.68, 12.95], [-0.78, 5.24, 14.28], [0.78, 1.8, 15.15], [-0.78, 8.61, 15.64], [-2.33, 5.88, 17.26], [2.33, 4.38, 17.65], [0.78, 1.64, 19.27], [-0.78, 8.46, 19.76], [0.78, 5.02, 20.62], [-0.78, 7.58, 21.95], [-2.33, 5.89, 22.82], [2.33, 4.21, 23.3], [0.78, 1.79, 24.91], [-0.77, 8.43, 25.32], [-2.33, 5.95, 26.89], [2.33, 4.25, 27.41], [0.78, 2.6, 28.19], [-0.79, 2.45, 6.71], [0.77, 6.01, 7.61], [-0.79, 4.25, 7.92], [0.77, 6.98, 9.6], [-0.78, 3.37, 9.97], [0.78, 6.05, 11.6], [-0.78, 4.36, 12.09], [0.78, 7.81, 12.95], [2.33, 5.24, 14.28], [0.78, 6.93, 15.15], [-0.78, 3.48, 15.64], [0.78, 5.88, 17.26], [-0.78, 4.38, 17.65], [0.78, 6.77, 19.27], [-0.78, 3.33, 19.76], [-2.33, 5.02, 20.62], [-0.78, 2.45, 21.95], [0.78, 5.89, 22.82], [-0.78, 4.21, 23.3], [0.78, 6.92, 24.91], [-0.78, 3.3, 25.32], [0.78, 5.94, 26.89], [-0.77, 4.25, 27.41], [0.78, 7.73, 28.19], [-0.78, 7.99, 41.29], [0.77, 5.42, 40.47], [0.77, 7.99, 38.57], [2.33, 5.42, 37.67], [-0.78, 7.99, 35.83], [0.78, 5.42, 34.9], [0.78, 7.98, 33.06], [2.33, 5.42, 32.19], [-0.77, 8.01, 30.32], [0.78, 5.43, 29.56], [-0.78, 2.86, 41.29], [-2.33, 5.42, 40.47], [0.77, 2.86, 38.57], [-0.78, 5.42, 37.67], [-0.78, 2.86, 35.83], [-2.33, 5.42, 34.9], [0.78, 2.85, 33.06], [-0.78, 5.42, 32.19], [-0.78, 2.88, 30.32], [-2.33, 5.44, 29.56]], "relaxed_positions_A": [[-0.79, 7.58, 6.71], [-2.34, 6.01, 7.61], [2.32, 4.25, 7.92], [0.77, 1.86, 9.6], [-0.78, 8.5, 9.97], [-2.33, 6.05, 11.6], [2.33, 4.36, 12.09], [0.78, 2.68, 12.95], [-0.78, 5.24, 14.28], [0.78, 1.8, 15.15], [-0.78, 8.61, 15.64], [-2.33, 5.88, 17.26], [2.33, 4.38, 17.65], [0.78, 1.64, 19.27], [-0.78, 8.46, 19.76], [0.78, 5.02, 20.62], [-0.78, 7.58, 21.95], [-2.33, 5.89, 22.82], [2.34, 4.21, 23.32], [0.78, 1.84, 24.92], [-0.74, 8.43, 25.33], [-2.33, 6.08, 26.91], [2.53, 4.28, 27.43], [0.78, 2.77, 28.17], [-0.79, 2.45, 6.71], [0.77, 6.01, 7.61], [-0.79, 4.25, 7.92], [0.77, 6.98, 9.6], [-0.78, 3.37, 9.97], [0.78, 6.05, 11.6], [-0.78, 4.36, 12.09], [0.78, 7.81, 12.95], [2.33, 5.24, 14.28], [0.78, 6.93, 15.15], [-0.78, 3.48, 15.64], [0.78, 5.88, 17.26], [-0.78, 4.38, 17.65], [0.78, 6.77, 19.27], [-0.78, 3.33, 19.76], [-2.33, 5.02, 20.62], [-0.78, 2.45, 21.95], [0.78, 5.89, 22.82], [-0.79, 4.21, 23.32], [0.78, 6.87, 24.93], [-0.81, 3.3, 25.33], [0.78, 5.83, 26.89], [-0.98, 4.28, 27.43], [0.78, 7.63, 28.15], [-0.78, 8.07, 41.38], [0.77, 5.5, 40.56], [0.77, 8.07, 38.66], [2.33, 5.5, 37.76], [-0.78, 8.07, 35.92], [0.78, 5.5, 34.99], [0.78, 8.04, 33.1], [2.32, 5.46, 32.24], [-0.75, 8.08, 30.31], [0.78, 5.4, 29.51], [-0.78, 2.94, 41.38], [-2.33, 5.5, 40.56], [0.77, 2.94, 38.66], [-0.78, 5.5, 37.76], [-0.78, 2.94, 35.92], [-2.33, 5.5, 34.99], [0.78, 2.9, 33.11], [-0.77, 5.46, 32.24], [-0.81, 2.95, 30.31], [-2.33, 5.57, 29.63]], "largest_force_eV_per_A": 0.071}, "run_times": ["structure search with the learned potential PET-MAD and D3 (68 atoms): 127 s on 16 vCPUs (AMD EPYC).", "r²SCAN+rVV10 potentials and edges of a bulk crystal in our DFT code (16 atoms): 4 s on 16 vCPUs (AMD EPYC).", "HSE06 band edges of a bulk crystal in our DFT code (16 atoms): 11 s on 16 vCPUs (AMD EPYC).", "r²SCAN+rVV10 relaxation of a slab in our DFT code, 4 runs (20 to 68 atoms): 43 to 768 s each on 16 vCPUs (Intel Xeon).", "r²SCAN+rVV10 single point of a slab in our DFT code, 3 runs (20 to 68 atoms): 16 to 145 s each on 16 vCPUs (Intel Xeon)."]}